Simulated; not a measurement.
{"series": "Substitutional Cu at the 1/2⟨111⟩ 71° mixed dislocation in bcc elements", "what_changes": "the host", "about": "These values are gathered from the members' own records, and the series may have further members that aren't given here. A pair of members is compared in the methods that have both. The methods disagree on it if two put it in opposite orders, each by more than any stated margin, and it's otherwise too close to tell if one is within that margin. Signs are counted likewise. A percentage is null where the mean size is within the margin. Agreement between methods doesn't show that they're right.", "quantities": [{"quantity": "the binding energy at the best place found, in eV (positive for attraction)", "methods_and_checks": ["Plane-wave PAW DFT, on periodic arrays of dislocations 1 to 4 nm apart. PBEsol relaxed the structures, or RPBE those of Fe, Co and Ni, and the other methods are single points. This kind of calculation narrowly missed its check against measurements. r²SCAN gave 9 of 13 bindings within a factor of 1.5 (median error 18%), while H in Al, N in Fe, O in Ta and Ag in Al were 36 to 70% too weak. Differences between like cases had 13 of 16 signs right, but a median error of 53%, where 50% was allowed. That covers only the hosts Al, Fe, Ni, Cu, Ag, Ta and W."], "members": [{"member": "Nb", "PBEsol": 0.55, "r²SCAN": 0.58, "RPBE": 0.52}, {"member": "Mo", "PBEsol": 1.03, "r²SCAN": 1.1, "RPBE": 0.93}, {"member": "Ta", "PBEsol": 0.82, "r²SCAN": 0.9, "RPBE": 0.79}, {"member": "W", "PBEsol": 1.31, "r²SCAN": 1.35, "RPBE": 1.16}], "agreement": {"margin": 0.03, "all methods": {"on_each_member's_sign": {"agree": 4, "disagree": 0}, "on_each_pair's_order": {"agree": 6, "disagree": 0}}, "r²SCAN against PBEsol": {"on_each_member's_sign": {"agree": 4, "disagree": 0}, "on_each_pair's_order": {"agree": 6, "disagree": 0}, "mean_difference": 0.055, "mean_absolute_difference_as_percent_of_the_mean_size": 5.9, "mean_absolute_difference_in_changes_between_members_as_percent_of_their_mean_size": 7.2}, "RPBE against PBEsol": {"on_each_member's_sign": {"agree": 4, "disagree": 0}, "on_each_pair's_order": {"agree": 6, "disagree": 0}, "mean_difference": -0.0775, "mean_absolute_difference_as_percent_of_the_mean_size": 8.4, "mean_absolute_difference_in_changes_between_members_as_percent_of_their_mean_size": 17.3}}}]}